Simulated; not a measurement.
{"material": "Fm-3m PbS(111) on R-3m Bi₂Te₂S(0001)", "family": "junctions of semiconductors and insulators", "design": {"substrate": "Bi2Te2S", "film": "PbS", "fit": 1}, "method": "One abrupt interface between two stoichiometric slabs in vacuum, at 0 K, with the film strained to the substrate. Indices are on the axes of each space group's standard setting. Each crystal was relaxed beforehand in r²SCAN+rVV10 in VASP. The learned potential PET-MAD ranked its faces and endings, and with D3 chose the arrangement, and but for magnetic metals and some other magnets set the film's thinning and inner displacements and each slab's far face, which DFT holds as they are. r²SCAN+rVV10 in our DFT code (PAW, 480 eV, dipole correction) relaxed up to 6 Å on each side of the interface, and the same atoms of each slab alone, for up to three pairs of endings. The values are those of the pair with the highest work of separation less the cost of its two cuts, which is the potential's less what the bare slabs gain in DFT. Band edges are those of the unstrained bulk crystals in HSE06, plus any spin–orbit shift, lined up by the atoms' potentials in each slab's middle, and followed to the interface along any field there. The spin–orbit shifts of Bi₂Te₂S and PbS are HSE06's own, on that build. They're how far the whole zone's edges move, against the mean potential, when the coupling is turned on.", "check_against_measurements": {"summary": "The valence offsets were compared with published measurements on 103 pairs, whatever face was measured, and the conduction offsets on 40, many of them derived from measured gaps. They were 0.91 and 0.93 eV off (root mean square). Half of the valence offsets were within 0.38 eV, but 19 missed by over 1 eV, and the worst by 3.9 eV. Sorted afterwards, those with a face that is said to be made neutral by a partly filled plane, or with a warning of a field, did no better than predicting no change, and those with a gap of over 6 eV were about 1.2 eV off. The work and the dipole are unchecked. About a fifth of the library was added after this comparison: most of its magnets, ordered alloys and semimetals, every crystal of over 24 atoms, and those with Pr, Nd or a noble gas.", "properties": {"valence offset": {"bar": "missed, with a mean error in a change of 0.92 eV, against a bar of 0.35 and 1.76 for predicting no change", "least_change_taken_as_resolved": "0.95 eV"}, "conduction offset": {"bar": "missed, with a mean error in a change of 0.70 eV, against a bar of 0.35 and 1.42 for predicting no change", "least_change_taken_as_resolved": "0.95 eV"}}}, "known_limit": "Our DFT code often warns that a k-mesh, which is shifted off Γ, lacks the crystal's symmetry. For 107 bulk crystals with that warning, the HSE06 gaps were within 0.1 eV of VASP's. Its effect on the slabs is untested.", "warnings": ["Nothing tests how far the two crystals would react in time, or whether this interface could be grown. Other faces, endings or oxygen contents can give very different values."], "caution": "Some of these results are doubtful; see the notes after them.", "substrate": {"formula": "Bi2Te2S", "space_group": "R-3m", "lattice_lengths_A": [4.259, 4.259, 30.581], "face": "(0001)", "cells_in_the_ending": 1, "outer_planes_before_relaxing": "Te, Bi at 1.8 Å", "on_the_relaxed_bare_face": "each element's outermost atom lies at a depth of 0.0 Å for Te, 1.8 Å for Bi and 3.5 Å for S", "hse06_gap_eV": 0.14, "r2scan_rvv10_gap_without_spin_orbit_coupling_eV": 0.61, "spin_orbit_coupling_included": true, "bare_ionisation_energy_eV": 5.33, "bare_electron_affinity_eV": 5.19}, "film": {"formula": "PbS", "space_group": "Fm-3m", "lattice_lengths_A": [5.944, 5.944, 5.944], "face": "(111)", "cells_in_the_ending": 2, "outer_planes_before_relaxing": "Pb, S₂ at 1.7 Å", "on_the_relaxed_bare_face": "each element's outermost atom lies at a depth of 0.0 Å for Pb and 1.3 Å for S", "note": "The lattice lengths are the unstrained crystal's, and the bare levels the strained film's.", "hse06_gap_eV": 0.3, "r2scan_rvv10_gap_without_spin_orbit_coupling_eV": 0.59, "spin_orbit_coupling_included": true, "bare_ionisation_energy_eV": 4.04, "bare_electron_affinity_eV": 3.74}, "fit": "2 cells of PbS(111) on 2 of Bi₂Te₂S(0001), with [10-1] along [1-210], in 31.4 Å² and 58 atoms; the film is strained by +1.3% and +1.3% in the plane and −1.6% along its normal", "values": {"valence_offset_eV": null, "conduction_offset_eV": null, "work_of_separation_J_per_m2": 0.3, "shortest_distance_across_A": 3.53, "interface_dipole_eV": null, "alignment": null}, "standard_errors": {"valence_offset_eV": null, "conduction_offset_eV": null, "interface_dipole_eV": null}, "definitions": {"valence_offset_eV": "The film's valence edge less the substrate's.", "conduction_offset_eV": "The film's conduction edge less the substrate's.", "work_of_separation_J_per_m2": "The energy to part the interface into two relaxed slabs, with the film still strained.", "shortest_distance_across_A": "The shortest distance between an atom of the substrate and one of the film.", "interface_dipole_eV": "How far joining raises the film's levels against the substrate's, from where a common vacuum level puts them.", "standard_errors": "Rough allowances for tied endings, a field in a slab, charge in r²SCAN's bands or a semimetal's gap on the k-mesh. They aren't statistical, and leave out the method's own error."}, "search": ["the learned potential PET-MAD, with D3's dispersion, relaxed 32 placings, and has a work of separation of 0.36 J/m² for this one", "Bi₂Te₂S ends, before relaxing and in one cell of its face, in Te, Bi at 1.8 Å", "PbS(111) is made neutral by a partly filled outer plane, and ends, before relaxing and in 2 cells of its face, in Pb, S₂ at 1.7 Å"], "other_endings": [], "bonding": "shortest distance across 3.53 Å (Pb–Te, the film's atom first); contacts within 1.17 times their covalent radii and 0.7 Å of both atoms' shortest: none", "structure": {"cell_A": [[4.259, 0.0, 0.0], [0.0, 7.377, 0.0], [0.0, 0.0, 67.2]], "symbols": "Te Bi S Bi Te Te Bi S Bi Te Te Bi S Bi Te Te Bi S Bi Te Te Bi S Bi Te Te Bi S Bi Te Pb S S Pb Pb S S Pb Pb S S Pb Pb S S Pb Pb S S Pb Pb S S Pb Pb S S Pb", "substrate_atoms": 30, "positions_from_the_learned_potential_A": [[2.14, 3.69, 7.12], [2.13, 1.24, 8.89], [0.0, 2.46, 10.63], [2.13, 3.69, 12.36], [2.13, 1.23, 14.13], [4.26, 2.46, 17.31], [0.0, 0.0, 19.09], [2.13, 1.23, 20.82], [4.26, 2.46, 22.55], [0.0, 0.0, 24.33], [2.13, 1.23, 27.51], [0.0, 2.46, 29.28], [4.26, 7.37, 31.03], [2.12, 1.24, 32.79], [4.25, 2.5, 34.55], [0.01, 0.0, 7.12], [0.01, 4.92, 8.89], [2.13, 6.15, 10.63], [4.26, 7.38, 12.36], [0.0, 4.92, 14.13], [2.13, 6.15, 17.31], [2.13, 3.69, 19.09], [4.26, 4.92, 20.82], [2.13, 6.15, 22.55], [2.13, 3.69, 24.33], [4.26, 4.92, 27.51], [2.13, 6.15, 29.28], [2.13, 3.69, 31.04], [4.26, 4.9, 32.68], [2.13, 6.1, 34.49], [0.01, 2.62, 60.08], [2.14, 1.42, 58.78], [0.01, 4.75, 58.58], [2.14, 3.71, 56.97], [0.01, 7.36, 56.97], [0.01, 2.33, 55.24], [2.14, 6.22, 55.32], [0.01, 4.9, 53.57], [2.14, 1.21, 53.57], [2.14, 3.67, 51.89], [0.01, 7.36, 51.89], [2.14, 6.13, 50.2], [0.01, 2.44, 50.2], [0.01, 4.9, 48.51], [2.14, 1.21, 48.51], [0.01, 7.36, 46.82], [2.14, 3.67, 46.82], [2.14, 6.13, 45.13], [0.01, 2.44, 45.13], [2.14, 1.21, 43.44], [0.01, 4.9, 43.44], [0.01, 0.06, 41.84], [2.14, 3.59, 41.77], [0.01, 2.47, 40.04], [2.14, 6.08, 40.05], [2.14, 1.09, 38.36], [0.01, 4.99, 38.47], [0.01, 7.24, 37.03]], "relaxed_positions_A": [[2.14, 3.69, 7.12], [2.13, 1.24, 8.89], [0.0, 2.46, 10.63], [2.13, 3.69, 12.36], [2.13, 1.23, 14.13], [4.26, 2.46, 17.31], [0.0, 0.0, 19.09], [2.13, 1.23, 20.82], [4.26, 2.46, 22.55], [0.0, 0.0, 24.33], [2.13, 1.23, 27.51], [0.0, 2.46, 29.28], [4.26, 7.38, 31.03], [2.13, 1.23, 32.8], [4.26, 2.49, 34.56], [0.01, 0.0, 7.12], [0.01, 4.92, 8.89], [2.13, 6.15, 10.63], [4.26, 7.38, 12.36], [0.0, 4.92, 14.13], [2.13, 6.15, 17.31], [2.13, 3.69, 19.09], [4.26, 4.92, 20.82], [2.13, 6.15, 22.55], [2.13, 3.69, 24.33], [4.26, 4.92, 27.51], [2.13, 6.15, 29.28], [2.13, 3.67, 31.01], [4.26, 4.89, 32.7], [2.13, 6.09, 34.5], [0.01, 2.63, 60.08], [2.14, 1.43, 58.78], [0.01, 4.76, 58.58], [2.14, 3.72, 56.97], [0.01, 7.37, 56.97], [0.01, 2.34, 55.24], [2.14, 6.23, 55.32], [0.01, 4.91, 53.57], [2.14, 1.22, 53.57], [2.14, 3.68, 51.88], [0.01, 7.37, 51.88], [2.14, 6.14, 50.2], [0.01, 2.45, 50.2], [0.01, 4.91, 48.51], [2.14, 1.22, 48.51], [0.01, 7.37, 46.82], [2.14, 3.68, 46.82], [2.14, 6.14, 45.13], [0.01, 2.45, 45.13], [2.14, 1.22, 43.44], [0.01, 4.91, 43.44], [0.01, 0.08, 41.78], [2.14, 3.61, 41.73], [0.01, 2.45, 40.09], [2.14, 6.06, 40.05], [2.13, 1.12, 38.34], [0.01, 5.0, 38.43], [0.01, 7.26, 37.07]], "largest_force_eV_per_A": 0.023}, "notes_on_the_results": {"warnings": ["Spin–orbit coupling may close or invert Bi₂Te₂S's gap, so its edges may be out by a few tenths of an eV.", "PbS's bare levels, and so the dipole, are those of its partly filled plane, and may be far from a real surface's. So may the line-up, where the crystals hardly bond.", "Spin–orbit coupling may close or invert PbS's gap, so its edges may be out by a few tenths of an eV.", "The comparison with measurements had no search of the whole zone, and took every spin–orbit shift from r²SCAN, so it doesn't test how the edges of Bi₂Te₂S and PbS are found here."], "why_null": "Values of valence_offset_eV, conduction_offset_eV, interface_dipole_eV and alignment that aren't known to be sound are left out."}, "run_times": ["structure search with the learned potential PET-MAD and D3 (58 atoms): 86 s on 16 vCPUs (AMD EPYC).", "r²SCAN+rVV10 potentials and edges of a bulk crystal in our DFT code, 2 runs (2 to 5 atoms): 5 to 14 s each on 16 vCPUs (AMD EPYC).", "HSE06 band edges of a bulk crystal in our DFT code, 2 runs (2 to 5 atoms): 8 to 16 s each on 16 vCPUs (AMD EPYC).", "r²SCAN+rVV10 relaxation of a slab in our DFT code, 3 runs (28 to 58 atoms): 31 to 81 s each on 16 vCPUs (AMD EPYC, Intel Xeon).", "r²SCAN+rVV10 single point of a slab in our DFT code, 3 runs (28 to 58 atoms): 29 to 71 s each on 16 vCPUs (AMD EPYC).", "HSE06 band edges of Bi₂Te₂S, at listed points and over the zone, in our DFT code (5 atoms): 21 s on 16 vCPUs (Intel Xeon).", "HSE06 band edges of Bi₂Te₂S over the zone, without and with spin–orbit coupling, each started from r²SCAN, in our DFT code (5 atoms): 418 s on 16 vCPUs (Intel Xeon).", "HSE06 band edges of PbS, at listed points and over the zone, in our DFT code (2 atoms): 9 s on 16 vCPUs (AMD EPYC).", "HSE06 band edges of PbS over the zone, without and with spin–orbit coupling, each started from r²SCAN, in our DFT code (2 atoms): 54 s on 16 vCPUs (Intel Xeon)."]}